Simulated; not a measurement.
{"reaction": "Ru(Me-amd)2(CO) + CH3OH → RuH(Me-amd)2(CH3O)(CO)", "what": "Oxidative addition in the gas: the metal inserts into the O–H bond of CH3OH.", "abbreviations": {"Me-amd": "N,N'-dimethylacetamidinate, C4H9N2"}, "about": "One reaction of two uncharged molecules in the gas. The first is a precursor for atomic layer or chemical vapour deposition, a fragment of one or the product of its earlier exchanges, and the other a co-reactant, etchant, by-product or radical that it may meet. Such reactions run where doses overlap, and are only analogues of those on a surface. The reaction was listed by rule, so the same pair may react faster in another way, and its molecules may never have been made. Each is taken as a monomer, though some, such as BH3 and many of Al's, dimerise. Formulas show which atoms are joined, and no multiple bonds.", "method": {"program": "PySCF 2.15.1, in Gaussian basis sets with density fitting. Elements beyond Kr have scalar-relativistic core potentials, and lighter ones no relativity.", "search": "The learned potential OrbMol-v2 searched each molecule's shapes, conformers and spins. It sought the path from random guesses with the bonds half made, and by drawing the free molecules together, and followed each saddle down on both sides. Isomers of one complex are taken to interconvert freely.", "structures": "The lowest few forms of each molecule and the lowest path's saddles were relaxed in ωB97X-D3(BJ), in def2-TZVP with def2-SVP on C and H. So were that path's intermediates, and the reactants' complex and the deepest one where the potential binds them by over 34 kJ/mol, in one whole spin. That functional also gave the harmonic vibrations (by finite differences), the dipoles, the Mayer bond orders and the Hirshfeld charges, whose free atoms are spherical, spin-restricted Hartree–Fock ones.", "energies": "Single points on those structures in def2-TZVPD, with no counterpoise correction. ωB97M-V is the main method, and each molecule has the spin that is lowest in it. Open shells are unrestricted, and so is a singlet saddle, pair's complex or molecule with a partly filled d shell, where ωB97X-D3(BJ) finds that lower. Those states were tested for stability only in that functional, from which the others start. The d⁰ molecules of Cr, Ru and Os were tested too, unless a doubt says otherwise, but are taken as open shells only where all four functionals prefer that by 8 kJ/mol or more, since exact exchange favours it. Other singlet molecules are restricted and untested. r²SCAN has no exact exchange, and usually puts barriers too low. Spin–orbit coupling is left out, but for the levels of free O, OH and halogen atoms, which are from separate first-order PBE0 runs in our DFT code.", "thermal_terms": "Ideal gases at 1 bar, of rigid rotors with unscaled harmonic vibrations, each in one conformer. The entropy of modes under about 100 cm⁻¹ is damped by Grimme's formula. All the methods share these terms.", "rates": "Transition-state theory from the free reactants over each saddle, with Eckart's tunnelling. That is in series with their meeting, as hard spheres 5 Å across, and with the products' parting, by detailed balance with such a meeting (or for a single product, with its falling apart at kT/h). They're forward rates, in the limit of high pressure, with any complex in a steady state. An error of 10 kJ/mol changes one eightfold at 300 °C. The shared entropies' error can be tenfold too, and isn't in the spread."}, "known_errors": ["Against measurements on small molecules, ωB97M-V missed three of our five marks. Its reaction enthalpies are off by 7 kJ/mol on average (8%) in 27 cases with no transition metal, which passed, and by 20 (24%) in 14 with one, which missed. Its 16 rates of abstraction are off threefold on average, which passed. Its 12 other rates are off twentyfold, and their changes between like cases by 106%, which missed. The worst are its only two of transition metals: Ti(NMe2)4 with NH3 is ten million times too slow, for no known reason, and Fe(CO)4 with H2, which changes spin, 20,000 times too fast. Its 20 activation energies are off by 7 kJ/mol (42%), which missed. In that order CCSD(T), which lacks that Ti case, is off by 6%, 16%, elevenfold, eightfold and 21%. Four more cases have no calculated rate. Nearly all the rates are of silanes and germanes, and none is of Mo, W, Ru, Rh or Ir, nor of an exchange between centres, a silylation, an addition to an oxo or a transfer of O.", "In 47 random cases with a rate, most of them small, a separate search from other random starts gave one over ten times higher in 1 (2%), by 300,000 times, and over ten times lower in 2.", "DFT refines only the potential's lowest saddle for a stage, unless that fails. "], "molecules": {"Ru(Me-amd)2(CO)": {"spin": "singlet", "charges_e": ["Ru +0.47"], "dipole_D": 2.3, "symmetry_number": 2}, "CH3OH": {"spin": "singlet", "reacting_bonds": ["O–H 0.96 Å, order 0.98"], "charges_e": ["O -0.26"], "dipole_D": 1.78, "symmetry_number": 1}, "RuH(Me-amd)2(CH3O)(CO)": {"spin": "singlet", "reacting_bonds": ["Ru–O 2.01 Å, order 0.69", "Ru–H 1.56 Å, order 0.75"], "charges_e": ["Ru +0.53"], "dipole_D": 1.76, "symmetry_number": 1}}, "the_parted_bond_in_the_product": "O–H 3.33 Å, order 0.00", "reaction_enthalpy_at_298_K_kJ_mol": {"ωB97M-V": 27.1, "PW6B95-D3(BJ)": 31.4, "PBE0-D3(BJ)": 27.8, "r²SCAN-D4": -4.9, "range": "36.3 kJ/mol, 159% of their mean size", "signs": "differ"}, "of_which_zero_point_kJ_mol": 3.9, "reaction_entropy_at_298_K_J_mol_K": -198.3, "ωB97M-V_reaction_free_energy_at_1_bar_kJ_mol": {"100 °C": 100.2, "200 °C": 118.4, "300 °C": 136.1, "400 °C": 153.4}, "paths": [{"whole_spin": "singlet", "tries": 276, "path": "The lowest found. A lower one may exist.", "stages": [{"saddle_between": "the reactants' complex and the product, by descents on the potential, whose saddle is like this one", "imaginary_mode_cm-1": "512i", "enthalpy_over_the_free_reactants_at_298_K_kJ_mol": {"ωB97M-V": 70.7, "PW6B95-D3(BJ)": 78.3, "PBE0-D3(BJ)": 71.1, "r²SCAN-D4": 35.1, "range": "43.2 kJ/mol, 68% of their mean size", "signs": "agree"}, "of_which_zero_point_kJ_mol": -1.0, "entropy_at_298_K_J_mol_K": -194.2, "parting": ["O–H 1.65 Å, order 0.14"], "forming": ["Ru–O 2.10 Å, order 0.66", "Ru–H 1.54 Å, order 0.77"], "charge_on_the_first_reactants_atoms_e": 0.26, "structure_Å": "Ru 0.00 0.00 0.00; C 0.25 1.87 2.67; H 0.72 1.88 3.67; H 0.70 2.67 2.07; H -0.82 2.10 2.82; N 0.37 0.59 2.02; C 1.49 -0.12 2.02; C 2.64 0.08 2.96; H 2.30 0.43 3.95; H 3.31 0.85 2.54; H 3.21 -0.84 3.09; N 1.50 -0.99 1.01; C 2.62 -1.84 0.69; H 2.86 -2.53 1.52; H 3.53 -1.28 0.44; H 2.35 -2.46 -0.18; C -2.45 2.12 -0.08; H -3.54 2.15 0.12; H -2.28 2.52 -1.09; H -1.95 2.80 0.63; N -1.93 0.78 0.00; C -2.42 -0.21 0.73; C -3.72 -0.20 1.49; H -3.55 0.20 2.50; H -4.12 -1.21 1.58; H -4.46 0.43 0.98; N -1.54 -1.20 0.72; C -1.51 -2.33 1.61; H -0.96 -3.15 1.13; H -2.53 -2.69 1.85; H -0.99 -2.09 2.55; C -0.04 -0.88 -1.63; O -0.06 -1.47 -2.62; C 2.40 1.12 -1.41; H 3.22 1.86 -1.40; H 2.86 0.11 -1.35; H 1.90 1.19 -2.40; O 1.54 1.39 -0.34; H 0.01 1.22 -0.94"}], "lowest_complexes_found": [{"what": "the reactants' complex", "enthalpy_over_the_free_reactants_at_298_K_kJ_mol": {"ωB97M-V": -87.1, "PW6B95-D3(BJ)": -76.5, "PBE0-D3(BJ)": -75.2, "r²SCAN-D4": -80.9, "range": "11.9 kJ/mol, 15% of their mean size", "signs": "agree"}, "entropy_at_298_K_J_mol_K": -173.1, "parting": ["O–H 0.97 Å, order 0.93"], "forming": ["Ru–O 2.23 Å, order 0.28", "Ru–H 2.48 Å, order 0.04"], "charge_on_the_first_reactants_atoms_e": -0.13}]}], "rates": {"°C": [100, 200, 300, 400], "log10_rate_constant_cm3_per_molecule_and_s": {"ωB97M-V": [-26.3, -23.9, -22.3, -21.2], "PW6B95-D3(BJ)": [-27.3, -24.8, -23.0, -21.7], "PBE0-D3(BJ)": [-26.3, -24.0, -22.4, -21.2], "r²SCAN-D4": [-21.3, -20.0, -19.1, -18.4], "range": [6.0, 4.8, 3.9, 3.3]}, "ωB97M-V_log10_chance_per_collision": [-16.9, -14.6, -13.0, -11.9], "ωB97M-V_limited_at_300_°C_by": "a saddle", "ωB97M-V_tunnelling_factor_at_the_highest_saddle": [1.2, 1.1, 1.1, 1.1]}, "doubts": ["A single product has to lose its energy in collisions, so at a reactor's low pressure the rate can be far lower, or the product may fall apart in another way.", "Some of these results are doubtful; see the notes after them."], "notes_on_the_results": {"doubts": ["On the potential the singlet saddle's descent towards the products stops in a strained form, about 25 kJ/mol over them. The way between the two wasn't sought, so the barrier may be higher.", "The product's values are for its lowest isomer, whose new ligands are 138° apart. The path may end in a higher isomer that has them side by side, and no way between the two was sought."]}, "run_times": ["search over shapes, conformers and spins, with the learned potential OrbMol-v2, 2 runs (33 to 39 atoms): 243 to 280 s each on 16 vCPUs (AMD EPYC, Intel Xeon).", "ωB97X-D3(BJ) relaxations and vibrations, and single points in four functionals, in PySCF (33 atoms): 13,255 s on 16 vCPUs (AMD EPYC).", "search over shapes, conformers and spins, with the learned potential OrbMol-v2 (6 atoms): 12 s on 4 vCPUs (AMD EPYC).", "ωB97X-D3(BJ) relaxations and vibrations, and single points in four functionals, in PySCF (6 atoms): 31 s on 4 vCPUs (AMD EPYC).", "ωB97X-D3(BJ) relaxations and vibrations, and single points in four functionals, in PySCF (39 atoms): 9,964 s on 32 vCPUs (AMD EPYC).", "search for a reaction's path, with the learned potential OrbMol-v2, 3 runs (39 atoms): 2,080 to 3,301 s each on 16 vCPUs (AMD EPYC).", "ωB97X-D3(BJ) saddle search and vibrations, and single points in four functionals, in PySCF (39 atoms): 10,470 s on 32 vCPUs (Intel Xeon).", "ωB97X-D3(BJ) relaxation of a complex, its vibrations, and single points in four functionals, in PySCF (39 atoms): 9,464 s on 32 vCPUs (AMD EPYC)."]}